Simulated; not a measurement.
{"formula": "BaAuAl2Si", "space_group": "I4mm", "property": "orbital make-up of the electronic states", "method": {"name": "r²SCAN, with Löwdin's projections of the states", "program": "our DFT code", "known_error": "In our tests on 61 crystals, our DFT code and VASP agreed within 0.05 eV on a centre and 1 point on a share nine times in ten, but another choice of orbitals often changes a share by 10 to 60% of itself, and typically moves a centre by 0.1 eV, or by 0.3 for an early metal's d and 0.7 for a metal's p."}, "notes": ["Our DFT code projects the states on free atoms' orbitals, made orthogonal by Löwdin's method, and our own script averages over energy, so counts and shares are approximate.", "A shell's centre is the mean energy of the middle 80% of its filled states, over all its element's atoms, and its marks are the means around their 10% and 90% points. Its count includes its share of the bonds, so a formally empty shell has one too.", "Energies are from the Fermi level, and states are counted down to −12 eV, or −17 for Ba 5p, Al 3p and Si 3p. A shell may have gaps between its marks, so its centre is a mean and needn't be a level. Weight in a distant band can pull a mark far out, and the centre too.", "Densities of states are of both spins, and are converged to about 5%, except beside narrow peaks and in dips. Those at the Fermi level are averaged over about 0.1 eV, so beside a steep edge they take in its tail.", "The rest of the states lies in shells that aren't named, such as most elements' outer s, or in no orbital, as between the atoms. Most metals' empty p shells aren't projected on, so their neighbours' counts and shares take in part of that weight.", "The empty d shell of Ba is projected on for the shares, and not for the counts.", "The d shell of Ba is wide enough to take in part of the neighbours' states, so its weight at the Fermi level can be too high.", "These states are calculated without spin–orbit coupling, which would split Au 5d and Ba 5p."], "structure": {"cell": {"a": 4.424, "c": 11.142}, "sites": [["Ba", "2a", 0, 0, 0], ["Au", "2a", 0, 0, 0.3629], ["Al", "4b", 0, 0.5, 0.2431], ["Si", "2a", 0, 0, 0.6028]], "relaxed_in": "r²SCAN", "starting_structure": "a guess, made by putting other elements into a known structure and scaling its cell"}, "values": {"filled_shells": {"Ba 5p": {"electrons_per_atom": 5.9, "centre_eV": -13.33, "lower_mark_eV": -13.6, "upper_mark_eV": -11.5}, "Au 5d": {"electrons_per_atom": 9.6, "centre_eV": -5.55, "lower_mark_eV": -6.4, "upper_mark_eV": -4.3}, "Al 3p": {"electrons_per_atom": 2.3, "centre_eV": -3.58, "lower_mark_eV": -8.9, "upper_mark_eV": -0.5}, "Si 3p": {"electrons_per_atom": 3.3, "centre_eV": -2.9, "lower_mark_eV": -6.8, "upper_mark_eV": -0.8}}, "states_at_the_fermi_level_per_eV_per_atom": 0.3, "mean_states_per_eV_per_atom_in_ranges_from_the_fermi_level": {"−1.5 to 0 eV": 0.4, "−0.3 to 0 eV": 0.35, "0 to 0.3 eV": 0.27, "0 to 1.5 eV": 0.33}, "shares_at_the_fermi_level_percent": {"Al 3p": 40, "Ba 5d": 27, "Si 3p": 12, "Au 5d": 5, "the rest": 17}, "states_at_the_fermi_level_per_eV_per_atom_of_its_element": {"Ba 5d": 0.4, "Au 5d": 0.068, "Al 3p": 0.3, "Si 3p": 0.18}}, "ground_state": {"method": "r²SCAN", "program": "our DFT code", "energy_above_hull_meV_per_atom": 0, "magnetic_order": "none"}, "notes_on_the_results": {"notes": ["Within 1.5 eV of the Fermi level the density of states, per eV and atom and averaged over about 0.1 eV, is highest (0.49) at −1.40 eV. Within 1.5 eV of the Fermi level it is lowest (0.23) at +0.35 eV."]}, "run_times": {"this_property": ["Our DFT code, r²SCAN single point with density of states, 2 runs (5 atoms, 9×9×9 k-mesh, 16×16×16 k-mesh for the density of states): 40 to 43 s each on 4 vCPUs (AMD EPYC).", "Of these, the runs added for the analysis of the shells (methods run: r²SCAN) used 2.7 vCPU-minutes.", "Of these, the runs added for the analysis of the Fermi level (methods run: r²SCAN) used 2.9 vCPU-minutes.", "A calculation may also rest on runs that weren't added for it."]}}